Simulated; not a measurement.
{"material": "P4₁2₁2 SiO₂(001) on I-43d Bi₄Si₃O₁₂(100)", "family": "junctions of semiconductors and insulators", "design": {"substrate": "Bi4Si3O12", "film": "SiO2 P4_12_12", "fit": 1}, "method": "One abrupt interface between two stoichiometric slabs in vacuum, at 0 K, with the film strained to the substrate. Indices are on the axes of each space group's standard setting. Each crystal was relaxed beforehand in r²SCAN+rVV10 in VASP. The learned potential PET-MAD ranked its faces and endings, and with D3 chose the arrangement, and but for magnetic metals and some other magnets set the film's thinning and inner displacements and each slab's far face, which DFT holds as they are. r²SCAN+rVV10 in our DFT code (PAW, 480 eV, dipole correction) relaxed up to 6 Å on each side of the interface, and the same atoms of each slab alone, for up to three pairs of endings. The values are those of the pair with the highest work of separation less the cost of its two cuts, which is the potential's less what the bare slabs gain in DFT. Band edges are those of the unstrained bulk crystals in HSE06, plus any spin–orbit shift, lined up by the atoms' potentials in each slab's middle, and followed to the interface along any field there. The spin–orbit shifts of Bi₄Si₃O₁₂ are HSE06's own, on that build. They're how far the whole zone's edges move, against the mean potential, when the coupling is turned on.", "check_against_measurements": {"summary": "The valence offsets were compared with published measurements on 103 pairs, whatever face was measured, and the conduction offsets on 40, many of them derived from measured gaps. They were 0.91 and 0.93 eV off (root mean square). Half of the valence offsets were within 0.38 eV, but 19 missed by over 1 eV, and the worst by 3.9 eV. Sorted afterwards, those with a face that is said to be made neutral by a partly filled plane, or with a warning of a field, did no better than predicting no change, and those with a gap of over 6 eV were about 1.2 eV off. The work and the dipole are unchecked. About a fifth of the library was added after this comparison: most of its magnets, ordered alloys and semimetals, every crystal of over 24 atoms, and those with Pr, Nd or a noble gas.", "properties": {"valence offset": {"bar": "missed, with a mean error in a change of 0.92 eV, against a bar of 0.35 and 1.76 for predicting no change", "least_change_taken_as_resolved": "0.95 eV"}, "conduction offset": {"bar": "missed, with a mean error in a change of 0.70 eV, against a bar of 0.35 and 1.42 for predicting no change", "least_change_taken_as_resolved": "0.95 eV"}}}, "warnings": ["Only those faces of Bi₄Si₃O₁₂ that have small cells were tried, so it may have one of lower energy.", "Nothing tests how far the two crystals would react in time, or whether this interface could be grown. Other faces, endings or oxygen contents can give very different values."], "caution": "Some of these results are doubtful; see the notes after them.", "substrate": {"formula": "Bi4Si3O12", "space_group": "I-43d", "lattice_lengths_A": [10.239, 10.239, 10.239], "face": "(100)", "cells_in_the_ending": 1, "outer_planes_before_relaxing": "O, O at 0.6 Å, Si at 1.2 Å, O₃ at 1.7 Å (the cut goes through a plane of Si₂, and leaves it partly filled, with Si)", "on_the_relaxed_bare_face": "each element's outermost atom lies at a depth of 0.0 Å for O, 1.0 Å for Si and 1.4 Å for Bi", "hse06_gap_eV": 4.69, "r2scan_rvv10_gap_without_spin_orbit_coupling_eV": 4.54, "spin_orbit_coupling_included": true, "bare_ionisation_energy_eV": 7.5, "bare_electron_affinity_eV": 2.8}, "film": {"formula": "SiO2", "space_group": "P4_12_12", "lattice_lengths_A": [4.954, 4.954, 6.855], "face": "(001)", "cells_in_the_ending": 1, "outer_planes_before_relaxing": "O, Si at 1.3 Å, O at 1.7 Å, O at 2.5 Å", "on_the_relaxed_bare_face": "each element's outermost atom lies at a depth of 0.0 Å for O and 1.2 Å for Si", "note": "The lattice lengths are the unstrained crystal's, and the bare levels the strained film's.", "hse06_gap_eV": 7.56, "r2scan_rvv10_gap_without_spin_orbit_coupling_eV": 6.27, "spin_orbit_coupling_included": false, "bare_ionisation_energy_eV": 9.34, "bare_electron_affinity_eV": 1.79}, "fit": "4 cells of SiO₂(001) on 1 of Bi₄Si₃O₁₂(100), with [100] along [001], in 104.8 Å² and 284 atoms; the film is strained by +3.4% and +3.4% in the plane and −1.5% along its normal", "values": {"valence_offset_eV": -1.1, "conduction_offset_eV": 1.77, "work_of_separation_J_per_m2": 0.86, "shortest_distance_across_A": 1.63, "interface_dipole_eV": 0.75, "alignment": "straddling (type I), with the lower conduction edge in Bi₄Si₃O₁₂ and the higher valence edge in Bi₄Si₃O₁₂"}, "standard_errors": {}, "definitions": {"valence_offset_eV": "The film's valence edge less the substrate's.", "conduction_offset_eV": "The film's conduction edge less the substrate's.", "work_of_separation_J_per_m2": "The energy to part the interface into two relaxed slabs, with the film still strained.", "shortest_distance_across_A": "The shortest distance between an atom of the substrate and one of the film.", "interface_dipole_eV": "How far joining raises the film's levels against the substrate's, from where a common vacuum level puts them."}, "search": ["the learned potential PET-MAD, with D3's dispersion, relaxed 128 placings of 2 pairs of endings, and has a work of separation of 1.36 J/m² for this one", "Bi₄Si₃O₁₂ ends, before relaxing and in one cell of its face, in O, O at 0.6 Å, Si at 1.2 Å, O₃ at 1.7 Å (the cut goes through a plane of Si₂, and leaves it partly filled, with Si)", "SiO₂ ends, before relaxing and in one cell of its face, in O, Si at 1.3 Å, O at 1.7 Å, O at 2.5 Å", "SiO₂ is chiral, and the search may have laid it in either hand"], "other_endings": ["in the same DFT with SiO₂ ending in O, Si at 0.4 Å, O at 0.9 Å, O at 1.7 Å, which ranks 0.51 J/m² behind: valence offset −1.63 eV, conduction offset +1.24 eV, dipole +0.22 eV and work of separation 0.81 J/m², with a bare ionisation energy of 9.34 eV for SiO₂ and Si–O nearest across (its joined cell's furthest atom, of O, moved 2.47 Å; less sure, for a rearranged joined cell and a rearranged bare slab)"], "bonding": "shortest distance across 1.63 Å (Si–O, the film's atom first); contacts within 1.17 times their covalent radii and 0.7 Å of both atoms' shortest: Si–O 2.9 per nm² at 1.63–1.65 Å, O–Bi 2.9 per nm² at 2.11–2.14 Å", "structure": {"cell_A": [[10.239, 0.0, 0.0], [0.0, 10.239, 0.0], [0.0, 0.0, 53.76]], "symbols": "O O Si O O O Bi Bi O Si O O Bi Bi O O O O Si Si O O O O Bi Bi O O Si O O Bi Bi O O O O Si Si O O O O Bi Bi O O Si O O Bi Bi O O O O Si Si O O O O Bi Bi O O Si O O Bi Bi O O O O Si Si O O O O Bi Bi O O Si O O Bi Bi O O O O Si Si O O O O Bi Bi O O Si O O Bi Bi O O O O Si Si O O O O Bi Bi O O Si O O Bi Bi O O O O Si Si O O O O Bi Bi O O Si O Bi Bi O O O Si O O O Si O O Si O O Si O O Si O O Si O O Si O O Si O O Si O O Si O O Si O O Si O O Si O O Si O O Si O O Si O O Si O O Si O O Si O O Si O O Si O O Si O O Si O O Si O O Si O O Si O O Si O O Si O O Si O O Si O O Si O O Si O O Si O O Si O O Si O O Si O O Si O O Si O O Si O O Si O O Si O O Si O O Si O O Si O O Si O", "substrate_atoms": 152, "positions_from_the_learned_potential_A": [[3.49, 2.33, 6.8], [5.06, 0.03, 6.84], [4.61, 1.43, 7.5], [4.05, 5.01, 7.94], [1.18, 4.82, 8.06], [3.74, 0.78, 8.8], [1.82, 2.1, 8.31], [3.84, 8.92, 8.06], [5.82, 2.28, 8.25], [2.65, 5.07, 8.74], [5.63, 8.19, 8.7], [9.8, 1.55, 8.7], [9.57, 5.41, 9.43], [5.77, 4.24, 9.05], [7.5, 6.41, 9.38], [8.19, 3.72, 9.06], [2.71, 3.66, 9.7], [2.65, 6.43, 9.61], [9.01, 2.44, 9.73], [6.51, 7.58, 9.91], [1.73, 1.22, 10.49], [3.14, 9.02, 10.32], [7.3, 8.87, 10.6], [8.12, 1.49, 10.72], [9.4, 9.43, 10.8], [5.98, 0.85, 10.74], [10.0, 3.43, 10.71], [5.53, 6.95, 11.08], [2.54, 0.01, 11.2], [5.63, 3.02, 11.18], [9.67, 7.29, 11.24], [1.87, 3.36, 11.71], [3.34, 6.97, 11.54], [3.84, 4.78, 11.97], [1.18, 5.47, 11.84], [1.36, 9.54, 12.13], [3.79, 0.63, 12.07], [0.01, 6.4, 12.48], [5.08, 3.88, 12.47], [8.9, 9.62, 12.85], [6.46, 0.61, 12.85], [9.02, 5.5, 13.08], [6.34, 4.73, 13.08], [6.85, 6.85, 13.3], [8.51, 3.39, 13.3], [0.61, 7.29, 13.69], [4.51, 2.95, 13.69], [7.68, 0.0, 13.75], [0.39, 3.17, 13.81], [4.73, 7.06, 13.81], [4.29, 0.83, 14.2], [0.83, 9.41, 14.2], [2.17, 1.34, 14.41], [2.95, 8.9, 14.41], [7.06, 9.02, 14.64], [8.29, 1.22, 14.64], [3.84, 7.68, 15.03], [1.28, 2.56, 15.03], [7.06, 6.34, 15.41], [8.29, 3.9, 15.41], [2.17, 3.78, 15.64], [2.95, 6.46, 15.64], [4.29, 4.29, 15.86], [0.83, 5.95, 15.86], [4.73, 8.29, 16.25], [0.39, 1.95, 16.25], [7.68, 5.12, 16.31], [0.61, 8.06, 16.37], [4.51, 2.17, 16.37], [6.85, 8.51, 16.76], [8.51, 1.73, 16.76], [9.02, 9.85, 16.97], [6.34, 0.39, 16.97], [6.46, 4.51, 17.2], [8.9, 5.73, 17.2], [5.12, 1.28, 17.59], [10.24, 8.96, 17.59], [3.78, 4.51, 17.97], [1.34, 5.73, 17.97], [3.9, 0.39, 18.2], [1.22, 9.85, 18.2], [1.73, 1.73, 18.42], [3.39, 8.51, 18.42], [5.73, 2.17, 18.81], [9.62, 8.06, 18.81], [2.56, 5.12, 18.87], [5.5, 8.29, 18.93], [9.85, 1.95, 18.93], [9.41, 5.95, 19.32], [5.95, 4.29, 19.32], [7.29, 6.46, 19.53], [8.06, 3.78, 19.53], [1.95, 3.9, 19.76], [3.17, 6.34, 19.76], [8.96, 2.56, 20.15], [6.4, 7.68, 20.15], [1.95, 1.22, 20.53], [3.17, 9.02, 20.53], [7.29, 8.9, 20.76], [8.06, 1.34, 20.76], [9.41, 9.41, 20.98], [5.95, 0.83, 20.98], [9.85, 3.17, 21.37], [5.5, 7.06, 21.37], [2.56, 0.0, 21.43], [5.73, 2.95, 21.49], [9.62, 7.29, 21.49], [1.73, 3.39, 21.88], [3.39, 6.85, 21.88], [3.9, 4.73, 22.09], [1.22, 5.5, 22.09], [1.37, 9.64, 22.33], [3.84, 0.56, 22.31], [0.03, 6.43, 22.72], [5.21, 3.94, 22.66], [8.92, 9.7, 23.1], [6.46, 0.69, 23.1], [9.11, 5.6, 23.51], [6.48, 4.87, 22.99], [6.92, 6.91, 23.41], [8.53, 3.42, 23.94], [0.74, 7.37, 23.84], [4.73, 3.25, 24.1], [7.73, 0.14, 23.99], [0.45, 3.33, 24.24], [4.85, 7.38, 23.83], [4.28, 0.69, 24.37], [0.86, 9.41, 24.46], [2.27, 1.42, 24.29], [3.08, 8.98, 24.69], [7.06, 9.18, 24.86], [8.33, 1.31, 24.92], [4.02, 7.71, 25.2], [1.43, 2.47, 25.23], [6.63, 6.08, 25.46], [8.1, 3.95, 26.07], [2.46, 3.51, 25.94], [3.24, 6.26, 25.47], [4.3, 4.47, 25.92], [0.72, 5.9, 26.0], [4.85, 8.21, 26.46], [0.61, 1.53, 26.22], [7.67, 5.45, 26.57], [1.06, 7.99, 26.5], [6.96, 8.42, 26.84], [9.19, 1.46, 27.47], [9.4, 9.52, 27.53], [6.76, 5.61, 27.96], [8.96, 6.39, 26.74], [0.53, 8.67, 27.89], [1.59, 9.75, 28.45], [0.42, 7.52, 29.03], [1.81, 8.02, 46.96], [3.11, 8.24, 46.22], [3.85, 4.52, 45.94], [3.93, 7.12, 45.41], [3.68, 5.65, 44.79], [2.18, 5.54, 44.22], [4.74, 5.42, 43.6], [1.12, 5.23, 43.05], [1.29, 8.82, 42.56], [1.36, 6.26, 41.82], [1.56, 7.79, 41.35], [3.09, 7.98, 40.87], [0.53, 8.09, 40.13], [4.12, 8.28, 39.66], [3.92, 4.7, 39.18], [3.82, 7.26, 38.44], [3.62, 5.72, 37.97], [2.09, 5.54, 37.49], [4.65, 5.43, 36.75], [1.06, 5.23, 36.28], [1.26, 8.82, 35.8], [1.36, 6.26, 35.07], [1.56, 7.79, 34.59], [3.11, 7.91, 34.16], [0.55, 8.1, 33.38], [4.11, 8.22, 32.93], [3.86, 4.5, 31.94], [3.94, 7.14, 31.76], [3.69, 5.78, 30.94], [2.21, 5.87, 30.33], [4.81, 5.74, 29.74], [0.94, 5.99, 29.31], [1.35, 5.31, 27.93], [1.81, 2.9, 46.96], [3.11, 3.12, 46.22], [3.85, 9.64, 45.94], [3.93, 2.0, 45.41], [3.68, 0.53, 44.79], [2.18, 0.42, 44.22], [4.74, 0.3, 43.6], [1.12, 0.11, 43.05], [1.29, 3.7, 42.56], [1.36, 1.14, 41.82], [1.56, 2.67, 41.35], [3.09, 2.86, 40.87], [0.53, 2.97, 40.13], [4.12, 3.16, 39.66], [3.92, 9.82, 39.18], [3.82, 2.14, 38.44], [3.62, 0.6, 37.97], [2.09, 0.42, 37.49], [4.65, 0.31, 36.75], [1.06, 0.11, 36.28], [1.26, 3.7, 35.8], [1.36, 1.14, 35.07], [1.56, 2.67, 34.59], [3.03, 2.9, 33.92], [0.48, 2.92, 33.39], [4.17, 3.14, 32.78], [3.7, 9.7, 32.41], [4.33, 1.92, 31.74], [3.87, 0.49, 31.18], [2.47, 0.83, 30.46], [4.96, 10.07, 30.19], [1.15, 0.57, 29.61], [0.42, 1.85, 28.96], [6.93, 8.02, 46.96], [8.23, 8.24, 46.22], [8.97, 4.52, 45.94], [9.05, 7.12, 45.41], [8.8, 5.65, 44.79], [7.3, 5.54, 44.22], [9.86, 5.42, 43.6], [6.24, 5.23, 43.05], [6.41, 8.82, 42.56], [6.48, 6.26, 41.82], [6.68, 7.79, 41.35], [8.21, 7.98, 40.87], [5.65, 8.09, 40.13], [9.24, 8.28, 39.66], [9.04, 4.7, 39.18], [8.94, 7.26, 38.44], [8.74, 5.72, 37.97], [7.21, 5.54, 37.49], [9.77, 5.43, 36.75], [6.18, 5.23, 36.28], [6.38, 8.82, 35.8], [6.48, 6.26, 35.07], [6.68, 7.79, 34.59], [8.24, 7.81, 34.22], [5.67, 8.16, 33.38], [9.23, 8.14, 32.99], [8.89, 4.48, 32.28], [9.02, 7.09, 31.78], [8.8, 5.62, 31.16], [7.31, 5.62, 30.53], [9.9, 5.28, 30.02], [6.32, 6.24, 29.43], [6.41, 7.9, 29.44], [6.93, 2.9, 46.96], [8.23, 3.12, 46.22], [8.97, 9.64, 45.94], [9.05, 2.0, 45.41], [8.8, 0.53, 44.79], [7.3, 0.42, 44.22], [9.86, 0.3, 43.6], [6.24, 0.11, 43.05], [6.41, 3.7, 42.56], [6.48, 1.14, 41.82], [6.68, 2.67, 41.35], [8.21, 2.86, 40.87], [5.65, 2.97, 40.13], [9.24, 3.16, 39.66], [9.04, 9.82, 39.18], [8.94, 2.14, 38.44], [8.74, 0.6, 37.97], [7.21, 0.42, 37.49], [9.77, 0.31, 36.75], [6.18, 0.11, 36.28], [6.38, 3.7, 35.8], [6.48, 1.14, 35.07], [6.68, 2.67, 34.59], [8.2, 2.78, 34.1], [5.64, 3.17, 33.45], [9.2, 3.0, 32.85], [8.8, 9.65, 32.62], [8.9, 1.88, 31.71], [8.89, 0.32, 31.3], [7.59, 10.2, 30.39], [0.02, 10.11, 30.57], [6.35, 9.59, 29.54], [6.49, 10.13, 28.02]], "relaxed_positions_A": [[3.49, 2.33, 6.8], [5.06, 0.03, 6.84], [4.61, 1.43, 7.5], [4.05, 5.01, 7.94], [1.18, 4.82, 8.06], [3.74, 0.78, 8.8], [1.82, 2.1, 8.31], [3.84, 8.92, 8.06], [5.82, 2.28, 8.25], [2.65, 5.07, 8.74], [5.63, 8.19, 8.7], [9.8, 1.55, 8.7], [9.57, 5.41, 9.43], [5.77, 4.24, 9.05], [7.5, 6.41, 9.38], [8.19, 3.72, 9.06], [2.71, 3.66, 9.7], [2.65, 6.43, 9.61], [9.01, 2.44, 9.73], [6.51, 7.58, 9.91], [1.73, 1.22, 10.49], [3.14, 9.02, 10.32], [7.3, 8.87, 10.6], [8.12, 1.49, 10.72], [9.4, 9.43, 10.8], [5.98, 0.85, 10.74], [10.0, 3.43, 10.71], [5.53, 6.95, 11.08], [2.54, 0.01, 11.2], [5.63, 3.02, 11.18], [9.67, 7.29, 11.24], [1.87, 3.36, 11.71], [3.34, 6.97, 11.54], [3.84, 4.78, 11.97], [1.18, 5.47, 11.84], [1.36, 9.54, 12.13], [3.79, 0.63, 12.07], [0.01, 6.4, 12.48], [5.08, 3.88, 12.47], [8.9, 9.62, 12.85], [6.46, 0.61, 12.85], [9.02, 5.5, 13.08], [6.34, 4.73, 13.08], [6.85, 6.85, 13.3], [8.51, 3.39, 13.3], [0.61, 7.29, 13.69], [4.51, 2.95, 13.69], [7.68, 0.0, 13.75], [0.39, 3.17, 13.81], [4.73, 7.06, 13.81], [4.29, 0.83, 14.2], [0.83, 9.41, 14.2], [2.17, 1.34, 14.41], [2.95, 8.9, 14.41], [7.06, 9.02, 14.64], [8.29, 1.22, 14.64], [3.84, 7.68, 15.03], [1.28, 2.56, 15.03], [7.06, 6.34, 15.41], [8.29, 3.9, 15.41], [2.17, 3.78, 15.64], [2.95, 6.46, 15.64], [4.29, 4.29, 15.86], [0.83, 5.95, 15.86], [4.73, 8.29, 16.25], [0.39, 1.95, 16.25], [7.68, 5.12, 16.31], [0.61, 8.06, 16.37], [4.51, 2.17, 16.37], [6.85, 8.51, 16.76], [8.51, 1.73, 16.76], [9.02, 9.85, 16.97], [6.34, 0.39, 16.97], [6.46, 4.51, 17.2], [8.9, 5.73, 17.2], [5.12, 1.28, 17.59], [10.24, 8.96, 17.59], [3.78, 4.51, 17.97], [1.34, 5.73, 17.97], [3.9, 0.39, 18.2], [1.22, 9.85, 18.2], [1.73, 1.73, 18.42], [3.39, 8.51, 18.42], [5.73, 2.17, 18.81], [9.62, 8.06, 18.81], [2.56, 5.12, 18.87], [5.5, 8.29, 18.93], [9.85, 1.95, 18.93], [9.41, 5.95, 19.32], [5.95, 4.29, 19.32], [7.29, 6.46, 19.53], [8.06, 3.78, 19.53], [1.95, 3.9, 19.76], [3.17, 6.34, 19.76], [8.96, 2.56, 20.15], [6.4, 7.68, 20.15], [1.95, 1.22, 20.53], [3.17, 9.02, 20.53], [7.29, 8.9, 20.76], [8.06, 1.34, 20.76], [9.41, 9.41, 20.98], [5.95, 0.83, 20.98], [9.85, 3.17, 21.37], [5.5, 7.06, 21.37], [2.56, 0.0, 21.43], [5.73, 2.95, 21.49], [9.62, 7.29, 21.49], [1.73, 3.39, 21.88], [3.39, 6.85, 21.88], [3.9, 4.73, 22.09], [1.22, 5.5, 22.09], [1.37, 9.64, 22.33], [3.84, 0.57, 22.31], [0.03, 6.42, 22.72], [5.2, 3.94, 22.66], [8.92, 9.7, 23.09], [6.46, 0.69, 23.1], [9.11, 5.6, 23.51], [6.47, 4.88, 23.0], [6.92, 6.91, 23.41], [8.53, 3.42, 23.94], [0.74, 7.37, 23.85], [4.73, 3.23, 24.09], [7.73, 0.14, 23.98], [0.44, 3.33, 24.25], [4.86, 7.39, 23.83], [4.27, 0.69, 24.36], [0.86, 9.41, 24.45], [2.26, 1.42, 24.29], [3.07, 8.98, 24.68], [7.07, 9.18, 24.86], [8.33, 1.3, 24.93], [4.03, 7.71, 25.19], [1.43, 2.47, 25.23], [6.63, 6.07, 25.46], [8.11, 3.95, 26.07], [2.46, 3.51, 25.93], [3.25, 6.26, 25.47], [4.31, 4.46, 25.91], [0.72, 5.9, 26.0], [4.85, 8.23, 26.45], [0.61, 1.53, 26.24], [7.68, 5.45, 26.56], [1.07, 7.98, 26.49], [6.96, 8.41, 26.83], [9.16, 1.43, 27.45], [9.38, 9.49, 27.51], [6.77, 5.63, 27.96], [8.97, 6.4, 26.72], [0.52, 8.66, 27.87], [1.58, 9.76, 28.42], [0.43, 7.53, 29.03], [1.81, 8.03, 46.96], [3.1, 8.25, 46.22], [3.85, 4.52, 45.94], [3.93, 7.13, 45.41], [3.68, 5.66, 44.79], [2.18, 5.55, 44.21], [4.74, 5.43, 43.6], [1.12, 5.24, 43.05], [1.28, 8.83, 42.56], [1.36, 6.26, 41.82], [1.55, 7.8, 41.34], [3.09, 7.98, 40.87], [0.53, 8.1, 40.13], [4.11, 8.29, 39.66], [3.92, 4.7, 39.18], [3.82, 7.26, 38.44], [3.62, 5.73, 37.97], [2.09, 5.54, 37.49], [4.65, 5.43, 36.75], [1.06, 5.24, 36.28], [1.25, 8.82, 35.8], [1.36, 6.26, 35.07], [1.55, 7.8, 34.59], [3.11, 7.92, 34.15], [0.55, 8.1, 33.38], [4.11, 8.23, 32.93], [3.86, 4.5, 31.93], [3.95, 7.13, 31.76], [3.7, 5.78, 30.94], [2.22, 5.88, 30.32], [4.82, 5.75, 29.74], [0.94, 6.0, 29.31], [1.34, 5.31, 27.92], [1.81, 2.91, 46.96], [3.1, 3.13, 46.22], [3.85, 9.64, 45.94], [3.93, 2.01, 45.41], [3.68, 0.54, 44.79], [2.18, 0.43, 44.21], [4.74, 0.31, 43.6], [1.12, 0.12, 43.05], [1.28, 3.71, 42.56], [1.36, 1.14, 41.82], [1.55, 2.68, 41.34], [3.09, 2.86, 40.87], [0.53, 2.98, 40.13], [4.11, 3.17, 39.66], [3.92, 9.82, 39.18], [3.82, 2.14, 38.44], [3.62, 0.61, 37.97], [2.09, 0.42, 37.49], [4.65, 0.31, 36.75], [1.06, 0.12, 36.28], [1.25, 3.7, 35.8], [1.36, 1.14, 35.07], [1.55, 2.68, 34.59], [3.03, 2.9, 33.92], [0.48, 2.93, 33.39], [4.17, 3.14, 32.77], [3.69, 9.69, 32.38], [4.32, 1.92, 31.74], [3.86, 0.5, 31.17], [2.48, 0.84, 30.43], [4.97, 10.08, 30.18], [1.14, 0.58, 29.59], [0.38, 1.84, 28.96], [6.93, 8.03, 46.96], [8.22, 8.25, 46.22], [8.97, 4.52, 45.94], [9.05, 7.13, 45.41], [8.8, 5.66, 44.79], [7.3, 5.55, 44.21], [9.86, 5.43, 43.6], [6.23, 5.24, 43.05], [6.4, 8.83, 42.56], [6.48, 6.26, 41.82], [6.67, 7.8, 41.34], [8.21, 7.98, 40.87], [5.65, 8.1, 40.13], [9.23, 8.29, 39.66], [9.04, 4.7, 39.18], [8.94, 7.26, 38.44], [8.74, 5.73, 37.97], [7.2, 5.54, 37.49], [9.77, 5.43, 36.75], [6.18, 5.24, 36.28], [6.37, 8.82, 35.8], [6.48, 6.26, 35.07], [6.67, 7.8, 34.59], [8.24, 7.81, 34.22], [5.67, 8.18, 33.38], [9.22, 8.15, 32.99], [8.89, 4.48, 32.28], [9.01, 7.11, 31.78], [8.81, 5.63, 31.16], [7.32, 5.62, 30.53], [9.91, 5.3, 30.04], [6.33, 6.25, 29.43], [6.42, 7.91, 29.45], [6.93, 2.91, 46.96], [8.22, 3.13, 46.22], [8.97, 9.64, 45.94], [9.05, 2.01, 45.41], [8.8, 0.54, 44.79], [7.3, 0.43, 44.21], [9.86, 0.31, 43.6], [6.23, 0.12, 43.05], [6.4, 3.71, 42.56], [6.48, 1.14, 41.82], [6.67, 2.68, 41.34], [8.21, 2.86, 40.87], [5.65, 2.98, 40.13], [9.23, 3.17, 39.66], [9.04, 9.82, 39.18], [8.94, 2.14, 38.44], [8.74, 0.61, 37.97], [7.2, 0.42, 37.49], [9.77, 0.31, 36.75], [6.18, 0.12, 36.28], [6.37, 3.7, 35.8], [6.48, 1.14, 35.07], [6.67, 2.68, 34.59], [8.2, 2.78, 34.1], [5.64, 3.18, 33.45], [9.2, 3.01, 32.85], [8.8, 9.66, 32.62], [8.91, 1.89, 31.71], [8.9, 0.32, 31.3], [7.61, 10.21, 30.38], [0.03, 10.11, 30.57], [6.37, 9.6, 29.54], [6.51, 10.13, 28.02]], "largest_force_eV_per_A": 0.064}, "notes_on_the_results": {"warnings": ["Bi₄Si₃O₁₂'s bare levels, and so the dipole, are those of its partly filled plane, and may be far from a real surface's. So may the line-up, where the crystals hardly bond.", "The joined cell has rearranged, moving an atom of O in Bi₄Si₃O₁₂ by 1.3 Å and an atom of O in SiO₂ by 2.0 Å, and another search could end elsewhere.", "Alone, the slab of Bi₄Si₃O₁₂ has rearranged, moving an atom of O by 1.7 Å. Its bare levels are that slab's, and the work is measured against it.", "Alone, the slab of SiO₂ has rearranged, moving an atom of O by 2.7 Å. Its bare levels are that slab's, and the work is measured against it.", "The comparison with measurements had no search of the whole zone, and took every spin–orbit shift from r²SCAN, so it doesn't test how the edges of Bi₄Si₃O₁₂ are found here."]}, "run_times": ["structure search with the learned potential PET-MAD and D3 (284 atoms): 2,888 s on 16 vCPUs (AMD EPYC).", "r²SCAN+rVV10 potentials and edges of a bulk crystal in our DFT code, 2 runs (12 to 38 atoms): 4 to 25 s each on 16 vCPUs (AMD EPYC).", "HSE06 band edges of a bulk crystal in our DFT code (38 atoms): 42 s on 60 vCPUs (AMD EPYC).", "HSE06 band edges of a bulk crystal in our DFT code (12 atoms): 8 s on 16 vCPUs (AMD EPYC).", "r²SCAN+rVV10 relaxation of a slab in our DFT code, 5 runs (132 to 284 atoms): 181 to 706 s each on 16 vCPUs (AMD EPYC, Intel Xeon).", "r²SCAN+rVV10 single point of a slab in our DFT code, 5 runs (132 to 284 atoms): 30 to 231 s each on 16 vCPUs (AMD EPYC).", "HSE06 band edges of Bi₄Si₃O₁₂, at listed points and over the zone, in our DFT code (38 atoms): 83 s on 16 vCPUs (Intel Xeon).", "HSE06 band edges of Bi₄Si₃O₁₂ over the zone, without and with spin–orbit coupling, each started from r²SCAN, in our DFT code (38 atoms): 3,776 s on 16 vCPUs (Intel Xeon).", "HSE06 band edges of SiO₂, at listed points and over the zone, in our DFT code (12 atoms): 13 s on 16 vCPUs (AMD EPYC)."]}